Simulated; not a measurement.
{"series": "Pairs of an interstitial Cu with a defect on a site of Al in α-Al2O3, at the charge +1", "what_changes": "the partner", "about": "These values are gathered from the members' own records, and the series may have further members that aren't given here. A pair of members is compared in the methods that have both. The methods disagree on it if two put it in opposite orders, each by more than any stated margin, and it's otherwise too close to tell if one is within that margin. Signs are counted likewise. A percentage is null where the mean size is within the margin. Agreement between methods doesn't show that they're right.", "quantities": [{"quantity": "the relaxation volume with the Fermi level tied to the conduction band's edge, in Å³", "methods_and_checks": ["Plane-wave PAW DFT, from supercells' stresses, with each method on its own lattice. Against measurements, and as a share of their mean size, HSE06 missed the volumes of 12 dopants in Si, Ge, GaAs and diamond by 20% on average, the pressure shifts of 16 levels in Si, Ge, GaAs and InP by 19%, and the traceless dipoles of 6 defects in Si and diamond by 26%, with every clear sign right. Most of those levels' shifts are largely the band's own. No other host was checked, and so no oxide or nitride."], "members": [{"member": "Ca on a site of Al", "HSE06": 31.7, "DD-r²SCAN": 31.1, "r²SCAN": 31.6}, {"member": "La on a site of Al", "HSE06": 36.6, "DD-r²SCAN": 36.1, "r²SCAN": 37.0}, {"member": "Mg on a site of Al", "HSE06": 21.9, "DD-r²SCAN": 21.2, "r²SCAN": 21.7}, {"member": "Zn on a site of Al", "HSE06": 23.4, "DD-r²SCAN": 22.7, "r²SCAN": 23.2}], "agreement": {"margin": 0.7, "all methods": {"on_each_member's_sign": {"agree": 4, "disagree": 0}, "on_each_pair's_order": {"agree": 6, "disagree": 0}}, "DD-r²SCAN against HSE06": {"on_each_member's_sign": {"agree": 4, "disagree": 0}, "on_each_pair's_order": {"agree": 6, "disagree": 0}, "mean_difference": -0.625, "mean_absolute_difference_as_percent_of_the_mean_size": 2.2, "mean_absolute_difference_in_changes_between_members_as_percent_of_their_mean_size": 1.3}, "r²SCAN against HSE06": {"on_each_member's_sign": {"agree": 4, "disagree": 0}, "on_each_pair's_order": {"agree": 6, "disagree": 0}, "mean_difference": -0.025, "mean_absolute_difference_as_percent_of_the_mean_size": 0.8, "mean_absolute_difference_in_changes_between_members_as_percent_of_their_mean_size": 3.6}}}]}